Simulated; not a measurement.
{"formula": "NbPtZn", "space_group": "P6_3/mmc", "property": "plasma frequency and Fermi velocity", "method": {"name": "r²SCAN", "program": "The DFT code and BoltzTraP2 26.3.1", "known_error": "In our tests on 28 metals, its plasma frequencies missed the measured ones by 13% in the median and were mostly too high, most of all in the magnets Fe and FeSn, at 1.7 and 2.6 times the measured."}, "notes": ["BoltzTraP2 interpolated the bands from 7750 irreducible k-points. The sums over the Fermi surface are at 300 K, without spin–orbit coupling. The plasma frequency is Drude's, unscreened. All electrons are taken to have one mean free path λ, which isn't calculated. Correlations that make electrons heavier are left out."], "caution": "The crystal's structure or ground state is in some doubt; see the notes after the results.", "values": {"plasma_frequency_eV": 5.06, "rms_fermi_velocity_1e5_m_per_s": 7.01, "resistivity_times_mean_free_path_1e-16_ohm_m2": 14.4, "lowest_plasma_frequency_eV": 3.71, "highest_plasma_frequency_eV": 7.03, "resistivity_times_mean_free_path_along_best_axis_1e-16_ohm_m2": 9.47, "resistivity_times_mean_free_path_along_worst_axis_1e-16_ohm_m2": 19.5}, "structure": {"cell": {"a": 4.471, "c": 5.293}, "sites": [["Nb", "2a", 0, 0, 0], ["Pt", "2c", "1/3", "2/3", 0.25], ["Zn", "2d", "1/3", "2/3", 0.75]], "relaxed_in": "r²SCAN", "starting_structure": "a guess, made by putting other elements into another crystal's structure, and relaxing or resizing it with learned potentials"}, "ground_state": {"method": "r²SCAN", "program": "dft", "energy_above_hull_meV_per_atom": 0, "magnetic_order": "none"}, "notes_on_the_results": {"notes": ["The plasma frequency is 3.71 eV in the ab plane and 7.03 along c, with a root mean square of 5.06. On their own k-mesh, these sums have 0.30 states per eV and atom at the Fermi level.", "The resistivity times λ is 19.5 × 10⁻¹⁶ Ω m² in the ab plane and 9.47 along c, with a harmonic mean of 14.4.", "The remaining notes are on the crystal's structure and ground state.", "Learned potentials relaxed some other structures of this formula and put them higher, and DFT didn't calculate them, so one may still be lower."]}, "run_times": {"this_property": ["r²SCAN single point with band energies, 7 runs (6 atoms, 648 k-points): from 10 s (bands at 80 k-points) to 27 s (bands at 320 k-points) on 4 vCPUs (AMD EPYC), summing to 2.2 min.", "r²SCAN single point with band energies, 8 runs (6 atoms, 648 k-points): from 7 s (bands at 480 k-points) to 17 s (bands at 1,937 k-points) on 16 vCPUs (AMD EPYC), summing to 1.7 min.", "BoltzTraP2, band interpolation and Boltzmann transport, 5 runs (6 atoms, 7 bands): from 8 s (80 irreducible k-points) to 1.9 min (2,898 irreducible k-points) on 4 vCPUs (AMD EPYC), summing to 2.9 min.", "BoltzTraP2, band interpolation and Boltzmann transport (6 atoms, 7 bands, 7,750 irreducible k-points): 7.8 min on 32 vCPUs (AMD EPYC).", "Together these used 5.0 vCPU-hours."]}}